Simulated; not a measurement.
{"material": "F-43m BAs(110) on Pn-3m Ag₂O(110)", "family": "junctions of semiconductors and insulators", "design": {"substrate": "Ag2O", "film": "BAs", "fit": 1}, "method": "One abrupt interface between two stoichiometric slabs in vacuum, at 0 K, with the film strained to the substrate. Indices are on the axes of each space group's standard setting. Each crystal was relaxed beforehand in r²SCAN+rVV10 in VASP. The learned potential PET-MAD ranked its faces and endings, and with D3 chose the arrangement, and but for magnetic metals and some other magnets set the film's thinning and inner displacements and each slab's far face, which DFT holds as they are. r²SCAN+rVV10 in our DFT code (PAW, 480 eV, dipole correction) relaxed up to 6 Å on each side of the interface, and the same atoms of each slab alone, for up to three pairs of endings. The values are those of the pair with the highest work of separation less the cost of its two cuts, which is the potential's less what the bare slabs gain in DFT. Band edges are those of the unstrained bulk crystals in HSE06, plus any spin–orbit shift from r²SCAN in VASP, lined up by the atoms' potentials in each slab's middle, and followed to the interface along any field there.", "check_against_measurements": {"summary": "The valence offsets were compared with published measurements on 103 pairs, whatever face was measured, and the conduction offsets on 40, many of them derived from measured gaps. They were 0.91 and 0.93 eV off (root mean square). Half of the valence offsets were within 0.38 eV, but 19 missed by over 1 eV, and the worst by 3.9 eV. Sorted afterwards, those with a face that is said to be made neutral by a partly filled plane, or with a warning of a field, did no better than predicting no change, and those with a gap of over 6 eV were about 1.2 eV off. The work and the dipole are unchecked. About a fifth of the library was added after this comparison: most of its magnets, ordered alloys and semimetals, every crystal of over 24 atoms, and those with Pr, Nd or a noble gas.", "properties": {"valence offset": {"bar": "missed, with a mean error in a change of 0.92 eV, against a bar of 0.35 and 1.76 for predicting no change", "least_change_taken_as_resolved": "0.95 eV"}, "conduction offset": {"bar": "missed, with a mean error in a change of 0.70 eV, against a bar of 0.35 and 1.42 for predicting no change", "least_change_taken_as_resolved": "0.95 eV"}}}, "known_limit": "Our DFT code often warns that a k-mesh, which is shifted off Γ, lacks the crystal's symmetry. For 107 bulk crystals with that warning, the HSE06 gaps were within 0.1 eV of VASP's. Its effect on the slabs is untested.", "warnings": ["Nothing tests how far the two crystals would react in time, or whether this interface could be grown. Other faces, endings or oxygen contents can give very different values."], "caution": "Some of these results are doubtful; see the notes after them.", "substrate": {"formula": "Ag2O", "space_group": "Pn-3m", "lattice_lengths_A": [4.729, 4.729, 4.729], "face": "(110)", "cells_in_the_ending": 1, "outer_planes_before_relaxing": "Ag, Ag₂O₂ at 1.7 Å (the cut goes through a plane of Ag₂, and leaves it partly filled, with Ag)", "on_the_relaxed_bare_face": "each element's outermost atom lies at a depth of 0.0 Å for Ag and 0.6 Å for O", "hse06_gap_eV": 1.03, "r2scan_rvv10_gap_without_spin_orbit_coupling_eV": 0.24, "spin_orbit_coupling_included": true, "bare_ionisation_energy_eV": 4.98, "bare_electron_affinity_eV": 3.95}, "film": {"formula": "BAs", "space_group": "F-43m", "lattice_lengths_A": [4.78, 4.78, 4.78], "face": "(110)", "cells_in_the_ending": 1, "outer_planes_before_relaxing": "BAs, BAs at 1.7 Å", "on_the_relaxed_bare_face": "each element's outermost atom lies at a depth of 0.0 Å for As and 0.5 Å for B", "note": "The lattice lengths are the unstrained crystal's, and the bare levels the strained film's.", "hse06_gap_eV": 1.75, "r2scan_rvv10_gap_without_spin_orbit_coupling_eV": 1.34, "spin_orbit_coupling_included": true, "bare_ionisation_energy_eV": 5.37, "bare_electron_affinity_eV": 3.62}, "fit": "2 cells of BAs(110) on 1 of Ag₂O(110), with [001] along [001], in 31.6 Å² and 98 atoms; the film is strained by −1.1% and −1.1% in the plane and +0.5% along its normal", "values": {"valence_offset_eV": 0.6, "conduction_offset_eV": 1.33, "work_of_separation_J_per_m2": 1.95, "shortest_distance_across_A": 1.39, "interface_dipole_eV": 1.0, "alignment": "staggered (type II), with the lower conduction edge in Ag₂O and the higher valence edge in BAs"}, "standard_errors": {"valence_offset_eV": 0.2, "conduction_offset_eV": 0.2, "interface_dipole_eV": 0.2}, "definitions": {"valence_offset_eV": "The film's valence edge less the substrate's.", "conduction_offset_eV": "The film's conduction edge less the substrate's.", "work_of_separation_J_per_m2": "The energy to part the interface into two relaxed slabs, with the film still strained.", "shortest_distance_across_A": "The shortest distance between an atom of the substrate and one of the film.", "interface_dipole_eV": "How far joining raises the film's levels against the substrate's, from where a common vacuum level puts them.", "standard_errors": "Rough allowances for tied endings, a field in a slab, charge in r²SCAN's bands or a semimetal's gap on the k-mesh. They aren't statistical, and leave out the method's own error."}, "search": ["the learned potential PET-MAD, with D3's dispersion, relaxed 32 placings, and has a work of separation of 2.06 J/m² for this one", "Ag₂O ends, before relaxing and in one cell of its face, in Ag, Ag₂O₂ at 1.7 Å (the cut goes through a plane of Ag₂, and leaves it partly filled, with Ag)", "BAs ends, before relaxing and in one cell of its face, in BAs, BAs at 1.7 Å"], "other_endings": [], "bonding": "shortest distance across 1.39 Å (B–O, the film's atom first); contacts within 1.17 times their covalent radii and 0.7 Å of both atoms' shortest: B–O 3.2 per nm² at 1.39 Å, B–Ag 3.2 per nm² at 2.26 Å, As–Ag 12.6 per nm² at 2.84–2.94 Å", "structure": {"cell_A": [[4.729, 0.0, 0.0], [0.0, 6.687, 0.0], [0.0, 0.0, 60.48]], "symbols": "Ag Ag Ag O O Ag Ag Ag Ag O O Ag Ag Ag Ag O O Ag Ag Ag Ag O O Ag Ag Ag Ag O O Ag Ag Ag Ag O O Ag Ag Ag Ag O O Ag B As B As B As B As B As B As B As B As B As B As B As B As B As B As B As B As B As B As B As B As B As B As B As B As B As B As B As B As", "substrate_atoms": 42, "positions_from_the_learned_potential_A": [[2.15, 0.01, 7.63], [3.85, 1.83, 8.57], [3.86, 4.88, 8.56], [0.09, 0.02, 8.3], [2.53, 3.36, 8.39], [1.35, 3.36, 10.04], [1.01, 0.01, 10.21], [3.59, 5.02, 11.75], [3.59, 1.69, 11.75], [0.09, 3.36, 11.69], [2.38, 0.01, 11.78], [1.18, 0.0, 13.43], [1.18, 3.34, 13.43], [3.55, 1.67, 15.1], [3.55, 5.02, 15.1], [0.0, 0.0, 15.1], [2.36, 3.34, 15.1], [1.18, 3.34, 16.77], [1.18, 0.0, 16.77], [3.55, 5.02, 18.44], [3.55, 1.67, 18.44], [0.0, 3.34, 18.44], [2.36, 0.0, 18.44], [1.18, 0.0, 20.12], [1.18, 3.34, 20.12], [3.55, 1.67, 21.79], [3.55, 5.02, 21.79], [0.0, 0.0, 21.79], [2.36, 3.34, 21.79], [1.18, 3.34, 23.46], [1.18, 0.0, 23.46], [3.78, 4.94, 25.03], [3.8, 1.7, 25.05], [0.31, 3.32, 25.38], [2.64, 6.67, 24.9], [1.16, 6.61, 26.33], [0.64, 3.23, 27.51], [3.02, 1.57, 27.92], [3.0, 4.86, 27.9], [4.29, 6.55, 27.58], [2.09, 3.2, 29.23], [1.08, 6.55, 29.23], [0.64, 4.87, 52.31], [1.64, 3.2, 52.85], [2.72, 3.2, 51.0], [3.89, 4.87, 50.98], [0.36, 4.87, 49.27], [1.55, 3.2, 49.29], [2.72, 3.2, 47.59], [3.91, 4.87, 47.59], [0.35, 4.87, 45.89], [1.54, 3.2, 45.89], [2.72, 3.2, 44.19], [3.91, 4.87, 44.19], [0.35, 4.87, 42.5], [1.54, 3.2, 42.5], [2.72, 3.2, 40.8], [3.91, 4.87, 40.8], [0.35, 4.87, 39.1], [1.54, 3.2, 39.1], [2.72, 3.2, 37.4], [3.91, 4.87, 37.4], [0.35, 4.87, 35.7], [1.54, 3.2, 35.7], [2.71, 3.2, 33.99], [3.91, 4.87, 34.01], [0.36, 4.87, 32.33], [1.56, 3.2, 32.26], [2.74, 3.2, 30.45], [3.97, 4.91, 30.62], [0.64, 1.53, 52.31], [1.64, 6.54, 52.85], [2.72, 6.54, 51.0], [3.89, 1.53, 50.98], [0.36, 1.53, 49.27], [1.55, 6.55, 49.29], [2.72, 6.54, 47.59], [3.91, 1.53, 47.59], [0.35, 1.53, 45.89], [1.54, 6.54, 45.89], [2.72, 6.54, 44.19], [3.91, 1.53, 44.19], [0.35, 1.53, 42.5], [1.54, 6.54, 42.5], [2.72, 6.54, 40.8], [3.91, 1.53, 40.8], [0.35, 1.53, 39.1], [1.54, 6.54, 39.1], [2.72, 6.54, 37.4], [3.91, 1.53, 37.4], [0.35, 1.53, 35.7], [1.54, 6.54, 35.7], [2.73, 6.54, 34.03], [3.91, 1.54, 34.01], [0.36, 1.54, 32.34], [1.54, 6.55, 32.35], [2.77, 6.54, 30.74], [3.97, 1.49, 30.62]], "relaxed_positions_A": [[2.15, 0.01, 7.63], [3.85, 1.83, 8.57], [3.86, 4.88, 8.56], [0.09, 0.02, 8.3], [2.53, 3.36, 8.39], [1.35, 3.36, 10.04], [1.01, 0.01, 10.21], [3.59, 5.02, 11.75], [3.59, 1.69, 11.75], [0.09, 3.36, 11.69], [2.38, 0.01, 11.78], [1.18, 0.0, 13.43], [1.18, 3.34, 13.43], [3.55, 1.67, 15.1], [3.55, 5.02, 15.1], [0.0, 0.0, 15.1], [2.36, 3.34, 15.1], [1.18, 3.34, 16.77], [1.18, 0.0, 16.77], [3.55, 5.02, 18.44], [3.55, 1.67, 18.44], [0.0, 3.34, 18.44], [2.36, 0.0, 18.44], [1.18, 0.0, 20.12], [1.18, 3.34, 20.12], [3.55, 1.67, 21.79], [3.55, 5.02, 21.79], [0.0, 0.0, 21.79], [2.36, 3.34, 21.79], [1.18, 3.34, 23.46], [1.18, 0.0, 23.46], [3.74, 4.93, 25.03], [3.76, 1.72, 25.05], [0.29, 3.33, 25.36], [2.63, 6.67, 24.9], [1.15, 6.61, 26.34], [0.67, 3.22, 27.48], [3.01, 1.59, 27.88], [2.99, 4.83, 27.86], [4.31, 6.54, 27.63], [2.04, 3.21, 29.25], [1.11, 6.55, 29.24], [0.67, 4.88, 52.36], [1.67, 3.2, 52.9], [2.75, 3.2, 51.04], [3.92, 4.88, 51.02], [0.39, 4.88, 49.31], [1.58, 3.21, 49.33], [2.75, 3.21, 47.64], [3.94, 4.88, 47.63], [0.38, 4.88, 45.94], [1.57, 3.21, 45.94], [2.75, 3.21, 44.24], [3.94, 4.88, 44.24], [0.38, 4.88, 42.54], [1.57, 3.21, 42.54], [2.75, 3.21, 40.84], [3.94, 4.88, 40.84], [0.38, 4.88, 39.15], [1.57, 3.21, 39.14], [2.75, 3.21, 37.45], [3.94, 4.88, 37.45], [0.38, 4.88, 35.75], [1.57, 3.21, 35.75], [2.74, 3.21, 34.03], [3.94, 4.87, 34.06], [0.38, 4.88, 32.37], [1.59, 3.21, 32.29], [2.77, 3.21, 30.44], [3.98, 4.91, 30.63], [0.67, 1.53, 52.36], [1.67, 6.55, 52.9], [2.75, 6.55, 51.04], [3.92, 1.53, 51.02], [0.39, 1.53, 49.31], [1.58, 6.55, 49.33], [2.75, 6.55, 47.64], [3.94, 1.53, 47.63], [0.38, 1.53, 45.94], [1.57, 6.55, 45.94], [2.75, 6.55, 44.24], [3.94, 1.53, 44.24], [0.38, 1.53, 42.54], [1.57, 6.55, 42.54], [2.75, 6.55, 40.84], [3.94, 1.53, 40.84], [0.38, 1.53, 39.15], [1.57, 6.55, 39.14], [2.75, 6.55, 37.45], [3.94, 1.53, 37.45], [0.38, 1.53, 35.75], [1.57, 6.55, 35.75], [2.77, 6.55, 34.08], [3.94, 1.54, 34.06], [0.38, 1.54, 32.37], [1.56, 6.55, 32.4], [2.78, 6.55, 30.77], [3.98, 1.5, 30.63]], "largest_force_eV_per_A": 0.022}, "notes_on_the_results": {"warnings": ["Ag₂O's bare levels, and so the dipole, are those of its partly filled plane, and may be far from a real surface's. So may the line-up, where the crystals hardly bond.", "In r²SCAN's narrower gaps the two crystals' bands overlap, so charge that passes between them may make the offsets too small.", "Alone, the slab of Ag₂O has rearranged, moving an atom of Ag by 1.3 Å. Its bare levels are that slab's, and the work is measured against it."]}, "run_times": ["structure search with the learned potential PET-MAD and D3 (98 atoms): 153 s on 16 vCPUs (Intel Xeon).", "r²SCAN+rVV10 potentials and edges of a bulk crystal in our DFT code, 2 runs (2 to 6 atoms): 4 s each on 16 vCPUs (AMD EPYC).", "HSE06 band edges of a bulk crystal in our DFT code, 2 runs (2 to 6 atoms): 6 to 8 s each on 16 vCPUs (AMD EPYC, Intel Xeon).", "r²SCAN+rVV10 relaxation of a slab in our DFT code, 3 runs (42 to 98 atoms): 83 to 547 s each on 16 vCPUs (Intel Xeon).", "r²SCAN+rVV10 single point of a slab in our DFT code, 3 runs (42 to 98 atoms): 55 to 159 s each on 16 vCPUs (AMD EPYC, Intel Xeon)."]}